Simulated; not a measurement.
{"material": "C2/m Lu₂Si₂O₇(110) on F-43m ZnS(110)", "family": "junctions of semiconductors and insulators", "design": {"substrate": "ZnS", "film": "Lu2Si2O7", "fit": 1}, "method": "One abrupt interface between two stoichiometric slabs in vacuum, at 0 K, with the film strained to the substrate. Indices are on the axes of each space group's standard setting. Each crystal was relaxed beforehand in r²SCAN+rVV10 in VASP. The learned potential PET-MAD ranked its faces and endings, and with D3 chose the arrangement, and but for magnetic metals and some other magnets set the film's thinning and inner displacements and each slab's far face, which DFT holds as they are. r²SCAN+rVV10 in our DFT code (PAW, 480 eV, dipole correction) relaxed up to 6 Å on each side of the interface, and the same atoms of each slab alone, for up to three pairs of endings. The values are those of the pair with the highest work of separation less the cost of its two cuts, which is the potential's less what the bare slabs gain in DFT. Band edges are those of the unstrained bulk crystals in HSE06, plus any spin–orbit shift from r²SCAN in VASP, lined up by the atoms' potentials in each slab's middle, and followed to the interface along any field there.", "check_against_measurements": {"summary": "The valence offsets were compared with published measurements on 103 pairs, whatever face was measured, and the conduction offsets on 40, many of them derived from measured gaps. They were 0.91 and 0.93 eV off (root mean square). Half of the valence offsets were within 0.38 eV, but 19 missed by over 1 eV, and the worst by 3.9 eV. Sorted afterwards, those with a face that is said to be made neutral by a partly filled plane, or with a warning of a field, did no better than predicting no change, and those with a gap of over 6 eV were about 1.2 eV off. The work and the dipole are unchecked. About a fifth of the library was added after this comparison: most of its magnets, ordered alloys and semimetals, every crystal of over 24 atoms, and those with Pr, Nd or a noble gas.", "properties": {"valence offset": {"bar": "missed, with a mean error in a change of 0.92 eV, against a bar of 0.35 and 1.76 for predicting no change", "least_change_taken_as_resolved": "0.95 eV"}, "conduction offset": {"bar": "missed, with a mean error in a change of 0.70 eV, against a bar of 0.35 and 1.42 for predicting no change", "least_change_taken_as_resolved": "0.95 eV"}}}, "known_limit": "Where our DFT code holds a lanthanide's 4f shell in the core, it uses pslibrary's PAW files with an added f projector. That projector was set by agreement with VASP, so a repeat in VASP isn't wholly independent. Our DFT code often warns that a k-mesh, which is shifted off Γ, lacks the crystal's symmetry. For 107 bulk crystals with that warning, the HSE06 gaps were within 0.1 eV of VASP's. Its effect on the slabs is untested.", "warnings": ["The 4f electrons of Lu are held in the core, as for a trivalent atom, by pslibrary's PAW files with an added f projector that was set by agreement with VASP.", "Nothing tests how far the two crystals would react in time, or whether this interface could be grown. Other faces, endings or oxygen contents can give very different values."], "substrate": {"formula": "ZnS", "space_group": "F-43m", "lattice_lengths_A": [5.37, 5.37, 5.37], "face": "(110)", "cells_in_the_ending": 1, "outer_planes_before_relaxing": "ZnS, ZnS at 1.9 Å", "on_the_relaxed_bare_face": "each element's outermost atom lies at a depth of 0.0 Å for S and 0.6 Å for Zn", "hse06_gap_eV": 3.4, "r2scan_rvv10_gap_without_spin_orbit_coupling_eV": 2.7, "spin_orbit_coupling_included": true, "bare_ionisation_energy_eV": 6.79, "bare_electron_affinity_eV": 3.39}, "film": {"formula": "Lu2Si2O7", "space_group": "C2/m", "lattice_lengths_A": [6.701, 8.735, 4.699], "face": "(110)", "cells_in_the_ending": 1, "outer_planes_before_relaxing": "O₂, Lu at 0.4 Å, Si at 0.9 Å, O at 1.6 Å", "on_the_relaxed_bare_face": "each element's outermost atom lies at a depth of 0.0 Å for O, 0.6 Å for Lu and 0.9 Å for Si", "note": "The lattice lengths are the unstrained crystal's, and the bare levels the strained film's.", "hse06_gap_eV": 6.72, "r2scan_rvv10_gap_without_spin_orbit_coupling_eV": 5.47, "spin_orbit_coupling_included": true, "bare_ionisation_energy_eV": 8.28, "bare_electron_affinity_eV": 1.55}, "fit": "4 cells of Lu₂Si₂O₇(110) on 5 of ZnS(110), with [001] along [1-11], in 102.0 Å² and 276 atoms; the film is strained by +0.7% and −1.3% in the plane and +0.3% along its normal", "values": {"valence_offset_eV": -2.19, "conduction_offset_eV": 1.14, "work_of_separation_J_per_m2": 0.6, "shortest_distance_across_A": 2.08, "interface_dipole_eV": -0.7, "alignment": "straddling (type I), with the lower conduction edge in ZnS and the higher valence edge in ZnS"}, "standard_errors": {}, "definitions": {"valence_offset_eV": "The film's valence edge less the substrate's.", "conduction_offset_eV": "The film's conduction edge less the substrate's.", "work_of_separation_J_per_m2": "The energy to part the interface into two relaxed slabs, with the film still strained.", "shortest_distance_across_A": "The shortest distance between an atom of the substrate and one of the film.", "interface_dipole_eV": "How far joining raises the film's levels against the substrate's, from where a common vacuum level puts them."}, "search": ["the learned potential PET-MAD, with D3's dispersion, relaxed 32 placings, and has a work of separation of 0.57 J/m² for this one", "ZnS ends, before relaxing and in one cell of its face, in ZnS, ZnS at 1.9 Å", "Lu₂Si₂O₇ ends, before relaxing and in one cell of its face, in O₂, Lu at 0.4 Å, Si at 0.9 Å, O at 1.6 Å"], "other_endings": [], "bonding": "shortest distance across 2.08 Å (O–Zn, the film's atom first); contacts within 1.17 times their covalent radii and 0.7 Å of both atoms' shortest: O–Zn 3.9 per nm² at 2.08–2.10 Å, Lu–S 3.9 per nm² at 2.77–3.17 Å, Lu–Zn 1.0 per nm² at 3.33 Å", "structure": {"cell_A": [[-7.595, 5.37, 0.0], [-3.798, -10.741, 0.0], [0.0, 0.0, 53.76]], "symbols": "Zn S Zn S Zn S Zn S Zn S Zn S Zn S Zn S Zn S Zn S Zn S Zn S Zn S Zn S Zn S Zn S Zn S Zn S Zn S Zn S Zn S Zn S Zn S Zn S Zn S Zn S Zn S Zn S Zn S Zn S Zn S Zn S Zn S Zn S Zn S Zn S Zn S Zn S Zn S Zn S Zn S Zn S Zn S Zn S Zn S Zn S Zn S Zn S Zn S Zn S O O Lu Si O O O Si Lu O O O O Lu Si O O O Si Lu O O O O Lu Si O O O Si Lu O O O O Lu Si O O O Si Lu O O O O Lu Si O O O Si Lu O O O O Lu Si O O O Si Lu O O O O Lu Si O O O Si Lu O O O O Lu Si O O O Si Lu O O O O Lu Si O O O Si Lu O O O O Lu Si O O O Si Lu O O O O Lu Si O O O Si Lu O O O O Lu Si O O O Si Lu O O O O Lu Si O O O Si Lu O O O O Lu Si O O O Si Lu O O O O Lu Si O O O Si Lu O O O O Lu Si O O O Si Lu O O", "substrate_atoms": 100, "positions_from_the_learned_potential_A": [[-5.7, -2.3, 7.82], [-3.8, -1.25, 7.26], [-7.59, -5.37, 9.2], [-5.7, -4.03, 9.3], [-5.7, -2.67, 11.2], [-7.59, -1.32, 11.15], [-3.8, -0.0, 13.07], [-5.7, -4.03, 13.07], [-5.7, -2.69, 14.97], [-3.8, -1.34, 14.97], [-7.6, -5.37, 16.87], [-5.7, -4.03, 16.87], [-5.7, -2.69, 18.77], [-7.6, -1.34, 18.77], [-7.61, -5.4, 20.69], [-5.72, -4.05, 20.64], [-5.69, -2.74, 22.56], [-7.53, -1.33, 22.53], [-7.64, -5.08, 24.35], [-5.6, -4.03, 24.49], [-5.7, 3.07, 7.82], [-7.6, -6.62, 7.26], [-7.59, -0.0, 9.2], [-5.7, 1.34, 9.3], [-5.7, 2.7, 11.2], [-7.59, 4.05, 11.15], [-7.6, -5.37, 13.07], [-5.7, 1.34, 13.07], [-5.7, 2.69, 14.97], [-7.6, -6.71, 14.97], [-7.6, 0.0, 16.87], [-5.7, 1.34, 16.87], [-5.7, 2.69, 18.77], [-7.6, 4.03, 18.77], [-7.54, 0.03, 20.65], [-5.68, 1.42, 20.71], [-5.72, 2.7, 22.71], [-7.56, 4.16, 22.8], [-7.62, 0.06, 24.4], [-5.6, 1.17, 24.43], [-1.9, -2.3, 7.82], [-7.6, 4.12, 7.26], [-3.8, -5.37, 9.2], [-1.9, -4.03, 9.3], [-1.9, -2.67, 11.2], [-3.8, -1.32, 11.15], [-0.0, -0.0, 13.07], [-1.9, -4.03, 13.07], [-1.9, -2.69, 14.97], [-7.6, 4.03, 14.97], [-3.8, -5.37, 16.87], [-1.9, -4.03, 16.87], [-1.9, -2.69, 18.77], [-3.8, -1.34, 18.77], [-3.79, -5.33, 20.59], [-1.85, -4.02, 20.66], [-1.78, -2.7, 22.6], [-3.75, -1.49, 22.44], [-3.74, -5.06, 23.72], [-1.94, -4.05, 24.44], [-5.7, -7.67, 7.82], [-3.8, -6.62, 7.26], [-3.8, -0.0, 9.2], [-5.7, -9.4, 9.3], [-5.7, -8.05, 11.2], [-7.59, -6.69, 11.15], [-3.8, -5.37, 13.07], [-1.9, 1.34, 13.07], [-5.7, -8.06, 14.97], [-3.8, -6.71, 14.97], [-3.8, 0.0, 16.87], [-1.9, 1.34, 16.87], [-5.7, -8.06, 18.77], [-7.6, -6.71, 18.77], [-3.82, 0.02, 20.66], [-1.91, 1.33, 20.68], [-5.86, -8.11, 22.63], [-7.65, -6.65, 22.66], [-3.76, -0.23, 24.29], [-2.14, 1.4, 24.56], [-9.5, -2.3, 7.82], [-7.6, -1.25, 7.26], [-7.59, 5.37, 9.2], [-9.49, -4.03, 9.3], [-9.49, -2.67, 11.2], [-3.8, -6.69, 11.15], [-7.6, -0.0, 13.07], [-9.49, -4.03, 13.07], [-9.49, -2.69, 14.97], [-7.6, -1.34, 14.97], [0.0, 0.0, 16.87], [-9.49, -4.03, 16.87], [-9.49, -2.69, 18.77], [-3.8, -6.71, 18.77], [-0.02, -0.04, 20.74], [-9.51, -4.06, 20.63], [-9.45, -2.57, 22.38], [-3.89, -6.82, 22.38], [-3.79, -10.09, 24.44], [-9.39, -3.6, 24.39], [-4.69, -9.55, 46.24], [-4.8, 1.11, 46.5], [-4.34, -0.81, 45.84], [-1.07, -0.26, 45.57], [-2.55, -0.41, 44.81], [-7.57, 4.98, 44.33], [-5.14, -0.69, 43.9], [-6.54, -7.88, 43.21], [-3.18, -0.4, 42.72], [-3.37, -2.58, 42.41], [-2.54, 1.62, 42.19], [-1.62, -0.66, 41.13], [-4.61, -0.5, 41.08], [-4.74, -9.38, 40.68], [-1.44, -1.99, 40.21], [-2.85, -2.34, 39.48], [-4.12, 1.0, 39.06], [-5.4, -9.07, 38.64], [-3.02, 1.31, 37.91], [-3.51, -2.04, 37.44], [-7.44, 5.19, 37.04], [-2.84, -0.01, 36.99], [-1.95, -2.31, 35.87], [-4.95, -2.14, 35.83], [-1.28, -0.28, 35.43], [-5.57, -0.95, 34.95], [-6.98, -8.01, 34.22], [-4.46, -0.64, 33.8], [-1.94, 0.03, 33.38], [-3.35, -0.33, 32.66], [-3.85, -10.39, 32.18], [-3.98, 0.87, 31.78], [-3.17, -1.65, 31.73], [-6.07, -1.25, 30.7], [-1.45, 0.26, 30.46], [-1.62, -1.91, 30.17], [-5.87, -9.24, 29.61], [-3.46, 1.06, 28.89], [-4.69, -1.72, 28.68], [-2.18, -1.69, 28.07], [-3.67, -1.99, 27.41], [-4.32, 1.24, 26.87], [-3.84, -0.84, 26.27], [-3.68, -10.2, 26.53], [-4.69, -2.84, 46.24], [-8.6, -2.92, 46.5], [-8.14, -4.84, 45.84], [-4.87, -4.29, 45.57], [-6.34, -4.44, 44.81], [-3.78, -4.42, 44.33], [-8.94, -4.72, 43.9], [-6.54, -1.16, 43.21], [-6.98, -4.43, 42.72], [-7.17, -6.61, 42.41], [-6.34, -2.41, 42.19], [-5.42, -4.69, 41.13], [-8.41, -4.53, 41.08], [-4.74, -2.67, 40.68], [-5.24, -6.02, 40.21], [-6.65, -6.37, 39.48], [-7.92, -3.03, 39.06], [-5.4, -2.36, 38.64], [-6.81, -2.72, 37.91], [-7.31, -6.06, 37.44], [-3.64, -4.2, 37.04], [-6.64, -4.04, 36.99], [-5.75, -6.34, 35.87], [-8.75, -6.17, 35.83], [-5.08, -4.31, 35.43], [-9.37, -4.97, 34.95], [-6.98, -1.3, 34.22], [-8.26, -4.67, 33.8], [-5.74, -4.0, 33.38], [-7.15, -4.36, 32.66], [-3.85, -3.68, 32.18], [-7.78, -3.16, 31.78], [-6.97, -5.68, 31.73], [-9.81, -5.28, 30.83], [-5.23, -3.74, 30.4], [-5.41, -5.94, 30.15], [-5.83, -2.45, 29.63], [-7.18, -2.84, 28.8], [-8.55, -5.7, 28.8], [-6.08, -5.99, 28.07], [-7.61, -6.06, 27.5], [-8.09, -2.79, 26.83], [-7.71, -4.86, 26.42], [-3.83, -3.5, 27.0], [-8.49, -6.86, 46.24], [-1.0, -1.57, 46.5], [-8.14, 1.87, 45.84], [-4.87, 2.43, 45.57], [-6.34, 2.28, 44.81], [-3.78, 2.29, 44.33], [-1.34, -3.38, 43.9], [-10.34, -5.19, 43.21], [-6.98, 2.29, 42.72], [-7.17, 0.1, 42.41], [-6.34, 4.3, 42.19], [-5.42, 2.02, 41.13], [-8.41, 2.18, 41.08], [-8.54, -6.7, 40.68], [-5.24, 0.7, 40.21], [-6.65, 0.34, 39.48], [-7.92, 3.69, 39.06], [-9.2, -6.39, 38.64], [-6.81, 4.0, 37.91], [-7.31, 0.65, 37.44], [-3.64, 2.51, 37.04], [-6.64, 2.67, 36.99], [-5.75, 0.38, 35.87], [-8.75, 0.54, 35.83], [-5.08, 2.4, 35.43], [-1.77, -3.63, 34.95], [-10.78, -5.33, 34.22], [-8.26, 2.04, 33.8], [-5.74, 2.71, 33.38], [-7.15, 2.35, 32.66], [-7.65, -7.71, 32.18], [-7.78, 3.55, 31.78], [-6.97, 1.03, 31.73], [-2.28, -3.95, 30.59], [-5.2, 2.93, 30.44], [-5.36, 0.72, 30.11], [-9.61, -6.49, 29.77], [-7.19, 3.83, 29.01], [-8.65, 0.55, 28.49], [-6.05, 0.67, 28.04], [-7.52, 0.62, 27.32], [-7.95, 3.92, 27.09], [-7.6, 2.0, 26.53], [-8.08, -7.44, 26.88], [-8.49, -0.15, 46.24], [-4.8, -5.6, 46.5], [-4.34, -7.53, 45.84], [-8.67, -1.6, 45.57], [-2.55, -7.12, 44.81], [-7.57, -1.74, 44.33], [-5.14, -7.41, 43.9], [-2.75, -3.85, 43.21], [-3.18, -7.11, 42.72], [-3.37, -9.3, 42.41], [-2.54, -5.1, 42.19], [-9.21, -2.01, 41.13], [-4.61, -7.21, 41.08], [-8.54, 0.02, 40.68], [-9.03, -3.33, 40.21], [-10.45, -3.69, 39.48], [-4.12, -5.71, 39.06], [-9.2, 0.33, 38.64], [-3.02, -5.4, 37.91], [-3.51, -8.75, 37.44], [-7.44, -1.52, 37.04], [-2.84, -6.72, 36.99], [-9.55, -3.65, 35.87], [-4.95, -8.86, 35.83], [-8.87, -1.63, 35.43], [-5.57, -7.66, 34.95], [-3.19, -3.99, 34.22], [-4.46, -7.35, 33.8], [-9.54, -1.32, 33.38], [-3.35, -7.04, 32.66], [-7.65, -0.99, 32.18], [-3.98, -5.85, 31.78], [-3.17, -8.37, 31.73], [-6.06, -7.96, 30.6], [-9.06, -1.12, 30.47], [-9.15, -3.29, 30.11], [-2.11, -5.26, 29.64], [-3.51, -5.75, 28.95], [-4.78, -8.8, 28.48], [-9.81, -3.16, 28.02], [-3.68, -8.73, 27.27], [-4.33, -5.48, 26.97], [-3.86, -7.43, 26.35], [-7.67, -0.71, 26.35]], "relaxed_positions_A": [[-5.7, -2.3, 7.82], [-3.8, -1.25, 7.26], [-7.59, -5.37, 9.2], [-5.7, -4.03, 9.3], [-5.7, -2.67, 11.2], [-7.59, -1.32, 11.15], [-3.8, 0.0, 13.07], [-5.7, -4.03, 13.07], [-5.7, -2.69, 14.97], [-3.8, -1.34, 14.97], [-7.6, -5.37, 16.87], [-5.7, -4.03, 16.87], [-5.7, -2.69, 18.77], [-7.6, -1.34, 18.77], [-7.62, -5.4, 20.69], [-5.72, -4.05, 20.64], [-5.7, -2.72, 22.55], [-7.53, -1.31, 22.53], [-7.63, -5.08, 24.35], [-5.62, -3.99, 24.51], [-5.7, 3.07, 7.82], [-7.6, -6.62, 7.26], [-7.59, -0.0, 9.2], [-5.7, 1.34, 9.3], [-5.7, 2.7, 11.2], [-7.59, 4.05, 11.15], [-7.6, -5.37, 13.07], [-5.7, 1.34, 13.07], [-5.7, 2.69, 14.97], [-7.6, -6.71, 14.97], [-7.6, 0.0, 16.87], [-5.7, 1.34, 16.87], [-5.7, 2.69, 18.77], [-7.6, 4.03, 18.77], [-7.54, 0.03, 20.64], [-5.68, 1.42, 20.72], [-5.71, 2.7, 22.72], [-7.56, 4.16, 22.83], [-7.63, 0.07, 24.42], [-5.6, 1.16, 24.44], [-1.9, -2.3, 7.82], [-7.6, 4.12, 7.26], [-3.8, -5.37, 9.2], [-1.9, -4.03, 9.3], [-1.9, -2.67, 11.2], [-3.8, -1.32, 11.15], [0.0, 0.0, 13.07], [-1.9, -4.03, 13.07], [-1.9, -2.69, 14.97], [-7.6, 4.03, 14.97], [-3.8, -5.37, 16.87], [-1.9, -4.03, 16.87], [-1.9, -2.69, 18.77], [-3.8, -1.34, 18.77], [-3.8, -5.33, 20.59], [-1.86, -4.02, 20.66], [-1.77, -2.7, 22.61], [-3.75, -1.48, 22.44], [-3.77, -5.05, 23.72], [-1.95, -4.04, 24.46], [-5.7, -7.67, 7.82], [-3.8, -6.62, 7.26], [-3.8, -0.0, 9.2], [-5.7, -9.4, 9.3], [-5.7, -8.05, 11.2], [-7.59, -6.69, 11.15], [-3.8, -5.37, 13.07], [-1.9, 1.34, 13.07], [-5.7, -8.06, 14.97], [-3.8, -6.71, 14.97], [-3.8, 0.0, 16.87], [-1.9, 1.34, 16.87], [-5.7, -8.06, 18.77], [-7.6, -6.71, 18.77], [-3.82, 0.02, 20.66], [-1.91, 1.34, 20.69], [-5.86, -8.11, 22.64], [-7.65, -6.65, 22.67], [-3.76, -0.24, 24.29], [-2.14, 1.39, 24.58], [-9.5, -2.3, 7.82], [-7.6, -1.25, 7.26], [-7.59, 5.37, 9.2], [-9.49, -4.03, 9.3], [-9.49, -2.67, 11.2], [-3.8, -6.69, 11.15], [-7.6, 0.0, 13.07], [-9.49, -4.03, 13.07], [-9.49, -2.69, 14.97], [-7.6, -1.34, 14.97], [0.0, 0.0, 16.87], [-9.49, -4.03, 16.87], [-9.49, -2.69, 18.77], [-3.8, -6.71, 18.77], [-0.02, -0.04, 20.75], [-9.51, -4.06, 20.63], [-9.45, -2.56, 22.39], [-3.89, -6.81, 22.39], [-3.79, -10.07, 24.46], [-9.39, -3.6, 24.4], [-4.69, -9.57, 46.19], [-4.8, 1.09, 46.45], [-4.34, -0.83, 45.79], [-1.07, -0.28, 45.52], [-2.55, -0.43, 44.75], [-7.58, 4.96, 44.28], [-5.14, -0.71, 43.85], [-6.55, -7.89, 43.16], [-3.18, -0.42, 42.67], [-3.37, -2.6, 42.36], [-2.54, 1.6, 42.13], [-1.62, -0.68, 41.08], [-4.62, -0.52, 41.03], [-4.74, -9.4, 40.63], [-1.44, -2.01, 40.16], [-2.85, -2.36, 39.43], [-4.12, 0.98, 39.01], [-5.4, -9.09, 38.59], [-3.02, 1.29, 37.86], [-3.51, -2.05, 37.38], [-7.44, 5.18, 36.99], [-2.84, -0.03, 36.94], [-1.95, -2.33, 35.82], [-4.95, -2.16, 35.77], [-1.28, -0.3, 35.37], [-5.57, -0.96, 34.9], [-6.98, -8.03, 34.17], [-4.46, -0.66, 33.75], [-1.94, 0.01, 33.33], [-3.35, -0.35, 32.6], [-3.85, -10.41, 32.13], [-3.98, 0.85, 31.73], [-3.17, -1.67, 31.68], [-6.08, -1.25, 30.68], [-1.46, 0.24, 30.44], [-1.61, -1.92, 30.15], [-5.87, -9.25, 29.6], [-3.47, 1.07, 28.87], [-4.69, -1.72, 28.68], [-2.17, -1.73, 28.07], [-3.66, -1.99, 27.42], [-4.31, 1.23, 26.88], [-3.83, -0.83, 26.28], [-3.69, -10.2, 26.55], [-4.69, -2.85, 46.19], [-8.6, -2.93, 46.45], [-8.14, -4.86, 45.79], [-4.87, -4.3, 45.52], [-6.34, -4.46, 44.75], [-3.78, -4.44, 44.28], [-8.94, -4.74, 43.85], [-6.55, -1.18, 43.16], [-6.98, -4.44, 42.67], [-7.17, -6.63, 42.36], [-6.34, -2.43, 42.13], [-5.42, -4.71, 41.08], [-8.41, -4.55, 41.03], [-4.74, -2.69, 40.63], [-5.24, -6.03, 40.16], [-6.65, -6.39, 39.43], [-7.92, -3.04, 39.01], [-5.4, -2.38, 38.59], [-6.82, -2.73, 37.86], [-7.31, -6.08, 37.38], [-3.64, -4.22, 36.99], [-6.64, -4.06, 36.94], [-5.75, -6.35, 35.82], [-8.75, -6.19, 35.77], [-5.08, -4.33, 35.37], [-9.37, -4.99, 34.9], [-6.98, -1.32, 34.17], [-8.26, -4.69, 33.75], [-5.74, -4.02, 33.33], [-7.15, -4.38, 32.6], [-3.85, -3.7, 32.13], [-7.78, -3.18, 31.73], [-6.97, -5.7, 31.68], [-9.83, -5.28, 30.79], [-5.23, -3.76, 30.39], [-5.41, -5.95, 30.14], [-5.83, -2.46, 29.62], [-7.19, -2.85, 28.79], [-8.55, -5.73, 28.78], [-6.06, -5.99, 28.07], [-7.59, -6.07, 27.49], [-8.07, -2.8, 26.84], [-7.71, -4.86, 26.43], [-3.85, -3.5, 27.01], [-8.49, -6.88, 46.19], [-1.0, -1.59, 46.45], [-8.14, 1.85, 45.79], [-4.87, 2.41, 45.52], [-6.34, 2.26, 44.75], [-3.78, 2.27, 44.28], [-1.34, -3.4, 43.85], [-10.34, -5.21, 43.16], [-6.98, 2.27, 42.67], [-7.17, 0.08, 42.36], [-6.34, 4.28, 42.13], [-5.42, 2.0, 41.08], [-8.41, 2.17, 41.03], [-8.54, -6.71, 40.63], [-5.24, 0.68, 40.16], [-6.65, 0.32, 39.43], [-7.92, 3.67, 39.01], [-9.2, -6.4, 38.59], [-6.82, 3.98, 37.86], [-7.31, 0.63, 37.38], [-3.64, 2.49, 36.99], [-6.64, 2.66, 36.94], [-5.75, 0.36, 35.82], [-8.75, 0.52, 35.77], [-5.08, 2.38, 35.37], [-1.78, -3.65, 34.9], [-10.78, -5.35, 34.17], [-8.26, 2.03, 33.75], [-5.74, 2.7, 33.33], [-7.15, 2.34, 32.6], [-7.65, -7.72, 32.13], [-7.78, 3.53, 31.73], [-6.97, 1.01, 31.68], [-2.29, -3.95, 30.58], [-5.21, 2.91, 30.43], [-5.36, 0.72, 30.1], [-9.63, -6.51, 29.75], [-7.21, 3.82, 28.98], [-8.64, 0.54, 28.49], [-6.04, 0.68, 28.04], [-7.51, 0.62, 27.32], [-7.97, 3.91, 27.06], [-7.62, 2.0, 26.54], [-8.04, -7.46, 26.87], [-8.49, -0.17, 46.19], [-4.8, -5.62, 46.45], [-4.34, -7.54, 45.79], [-8.67, -1.62, 45.52], [-2.55, -7.14, 44.75], [-7.58, -1.75, 44.28], [-5.14, -7.42, 43.85], [-2.75, -3.87, 43.16], [-3.18, -7.13, 42.67], [-3.37, -9.31, 42.36], [-2.54, -5.11, 42.13], [-9.21, -2.03, 41.08], [-4.62, -7.23, 41.03], [-8.54, -0.0, 40.63], [-9.04, -3.35, 40.16], [-10.45, -3.7, 39.43], [-4.12, -5.73, 39.01], [-9.2, 0.31, 38.59], [-3.02, -5.42, 37.86], [-3.51, -8.77, 37.38], [-7.44, -1.54, 36.99], [-2.84, -6.74, 36.94], [-9.55, -3.67, 35.82], [-4.95, -8.87, 35.77], [-8.87, -1.64, 35.37], [-5.57, -7.68, 34.9], [-3.19, -4.0, 34.17], [-4.46, -7.37, 33.75], [-9.54, -1.33, 33.33], [-3.35, -7.06, 32.6], [-7.65, -1.01, 32.13], [-3.98, -5.87, 31.73], [-3.17, -8.39, 31.68], [-6.07, -7.96, 30.59], [-9.06, -1.14, 30.46], [-9.16, -3.3, 30.1], [-2.11, -5.27, 29.63], [-3.51, -5.74, 28.94], [-4.77, -8.79, 28.49], [-9.78, -3.17, 28.01], [-3.66, -8.73, 27.28], [-4.32, -5.49, 26.98], [-3.85, -7.42, 26.37], [-7.67, -0.72, 26.36]], "largest_force_eV_per_A": 0.016}, "run_times": ["structure search with the learned potential PET-MAD and D3 (276 atoms): 589 s on 16 vCPUs (AMD EPYC).", "r²SCAN+rVV10 potentials and edges of a bulk crystal in our DFT code (2 atoms): 4 s on 16 vCPUs (AMD EPYC).", "HSE06 band edges of a bulk crystal in our DFT code (2 atoms): 9 s on 16 vCPUs (Intel Xeon).", "r²SCAN+rVV10 potentials and edges of a bulk crystal in our DFT code (11 atoms): 4 s on 16 vCPUs (AMD EPYC).", "HSE06 band edges of a bulk crystal in our DFT code (11 atoms): 17 s on 16 vCPUs (AMD EPYC).", "r²SCAN+rVV10 relaxation of a slab in our DFT code, 2 runs (176 to 276 atoms): 1,356 to 3,266 s each on 16 vCPUs (AMD EPYC, Intel Xeon).", "r²SCAN+rVV10 single point of a slab in our DFT code (276 atoms): 907 s on 60 vCPUs (Intel Xeon).", "r²SCAN+rVV10 relaxation of a slab in our DFT code (100 atoms): 29 s on 16 vCPUs (AMD EPYC).", "r²SCAN+rVV10 single point of a slab in our DFT code (100 atoms): 177 s on 16 vCPUs (Intel Xeon).", "r²SCAN+rVV10 single point of a slab in our DFT code (176 atoms): 755 s on 16 vCPUs (Intel Xeon)."]}